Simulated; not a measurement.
{"formula": "Ti10C9", "space_group": "C2/c", "property": "plasma frequency and Fermi velocity", "method": {"name": "r²SCAN", "program": "The DFT code and BoltzTraP2 26.3.1", "known_error": "In our tests on 28 metals, its plasma frequencies missed the measured ones by 13% in the median and were mostly too high, most of all in the magnets Fe and FeSn, at 1.7 and 2.6 times the measured."}, "notes": ["BoltzTraP2 interpolated the bands from 2732 irreducible k-points. The sums over the Fermi surface are at 300 K, without spin–orbit coupling. The plasma frequency is Drude's, unscreened. All electrons are taken to have one mean free path λ, which isn't calculated. Correlations that make electrons heavier are left out."], "values": {"plasma_frequency_eV": 2.43, "rms_fermi_velocity_1e5_m_per_s": 3.1, "resistivity_times_mean_free_path_1e-16_ohm_m2": 29.1, "lowest_plasma_frequency_eV": 2.07, "highest_plasma_frequency_eV": 2.84, "resistivity_times_mean_free_path_along_best_axis_1e-16_ohm_m2": 22.2, "resistivity_times_mean_free_path_along_worst_axis_1e-16_ohm_m2": 38.5}, "structure": {"cell": {"a": 14.979, "b": 6.139, "c": 10.151, "beta": 119.45}, "sites": [["Ti", "8f", 0.0523, 0.1354, 0.1435], ["Ti", "8f", 0.0529, 0.3856, 0.6481], ["Ti", "8f", 0.1487, 0.3717, 0.4465], ["Ti", "8f", 0.1567, 0.1226, 0.9571], ["Ti", "8f", 0.2471, 0.1245, 0.7497], ["C", "4e", 0, 0.376, 0.25], ["C", "8f", 0.0991, 0.1238, 0.55], ["C", "8f", 0.0984, 0.3734, 0.0497], ["C", "8f", 0.1983, 0.1222, 0.3497], ["C", "8f", 0.2002, 0.3736, 0.8512]], "relaxed_in": "r²SCAN", "starting_structure": "a guess, made by putting other elements into another crystal's structure, and relaxing or resizing it with learned potentials"}, "ground_state": {"method": "r²SCAN", "program": "dft", "energy_above_hull_meV_per_atom": 1, "magnetic_order": "none"}, "notes_on_the_results": {"notes": ["The plasma frequency is 2.84 eV along c, 2.32 normal to the bc plane and 2.07 along b, with a root mean square of 2.43. On their own k-mesh, these sums have 0.25 states per eV and atom at the Fermi level.", "The resistivity times λ is 22.2 × 10⁻¹⁶ Ω m² at 7° from c, 31.2 at 7° from the normal to the bc plane and 38.5 along b, with a harmonic mean of 29.1."]}, "run_times": {"this_property": ["r²SCAN single point with band energies, 13 runs (38 atoms, 108 k-points): from 36 s (bands at 57 k-points) to 3.2 min (bands at 683 k-points) on 16 vCPUs (AMD EPYC), summing to 25 min.", "BoltzTraP2, band interpolation and Boltzmann transport, 5 runs (38 atoms, 6 bands): from 3 s (57 irreducible k-points) to 49 s (2,732 irreducible k-points) on 4 vCPUs (AMD EPYC), summing to 67 s.", "Together these used 6.7 vCPU-hours."]}}